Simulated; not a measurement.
{"material": "Pm-3m Sc₃InN(100) on Pm-3m KZnF₃(100)", "family": "metals on semiconductors and insulators", "design": {"substrate": "KZnF3", "film": "Sc3InN", "fit": 1}, "method": "One abrupt interface between two stoichiometric slabs in vacuum, at 0 K, with the film strained to the substrate. Indices are on the axes of each space group's standard setting. Each crystal was relaxed beforehand in r²SCAN+rVV10 in VASP. The learned potential PET-MAD ranked its faces and endings, and with D3 chose the arrangement, and but for magnetic metals and some other magnets set the film's thinning and inner displacements and each slab's far face, which DFT holds as they are. r²SCAN+rVV10 in our DFT code (PAW, 480 eV, dipole correction) relaxed up to 6 Å on each side of the interface, and the same atoms of each slab alone, for up to three pairs of endings. The values are those of the pair with the highest work of separation less the cost of its two cuts, which is the potential's less what the bare slabs gain in DFT. Band edges are those of the unstrained bulk crystals in HSE06, plus any spin–orbit shift from r²SCAN in VASP, lined up by the atoms' potentials in each slab's middle, and followed to the interface along any field there.", "check_against_measurements": {"summary": "The barriers were compared with published measurements on 249 pairs, whatever face was measured and with a pair's two barriers related by its measured gap, and were 0.45 eV off for electrons and 0.53 for holes (root mean square), with the largest misses on wide gaps. Their differences between two substrates under one metal beat predicting none, though for electrons only narrowly without the gaps of over 5 eV, but those between two metals on one substrate didn't: they were 0.44 eV off against 0.38, though 70% of those measured at 0.2 eV or more had the right sign. The works were compared with those of 62 pairs, mostly from liquid drops on ceramics or glass and then raised by 28% (the median by which the solid metals' calculated surface energies exceed their liquids' measured surface tensions), and were 0.76 J/m² too high on average, most of all on nitrides, SiC and diamond, and their differences were worse than predicting none (1.04 against 0.54 J/m²). The dipole is unchecked. Where two metals' barriers were calculated to differ by 0.65 eV or more, the measured difference was typically a third of that, so a ranking of metals is the calculation's, and may not hold in real contacts. The 25 electron barriers that were calculated at 0.6 eV or less, with 1.5 eV or more for holes, were 0.5 eV too low on average. About a fifth of the library was added after this comparison: most of its magnets, ordered alloys and semimetals, every crystal of over 24 atoms, and those with Pr, Nd or a noble gas. Eleven electron barriers with those metals, seven of them Cr's, were then 0.77 eV off, or 0.43 without Cr on BN, which was 2.2 eV too low. Three more were stopped unfinished.", "properties": {"electron barrier": {"bar": "missed, with an error in a change of substrate of 0.63 eV, against a bar of 0.40 and 1.31 for predicting no change", "least_change_taken_as_resolved": "0.65 eV"}, "hole barrier": {"bar": "missed, with an error in a change of substrate of 0.80 eV, against a bar of 0.40 and 1.71 for predicting no change", "least_change_taken_as_resolved": "0.8 eV"}}, "failed": {"a barrier's change between two metals on one substrate": "an error of 0.44 eV, against a bar of 0.40 and 0.38 for predicting no change", "work of separation": "an error in a change of 1.04 J/m², against a bar of 0.45 and 0.54 for predicting no change"}}, "known_limit": "Against measurements of liquid metals on crystals with a gap, this method's works of separation did worse than predicting no change. They are those of ideal, clean faces, and can be many times the measured ones, above all on diamond, SiC and nitrides.", "warnings": ["Nothing tests how far the two crystals would react in time, or whether this interface could be grown. Other faces, endings or oxygen contents can give very different values."], "caution": "Some of these results are doubtful; see the notes after them.", "substrate": {"formula": "KZnF3", "space_group": "Pm-3m", "lattice_lengths_A": [4.034, 4.034, 4.034], "face": "(100)", "cells_in_the_ending": 1, "outer_planes_before_relaxing": "ZnF₂, KF at 2.0 Å", "on_the_relaxed_bare_face": "each element's outermost atom lies at a depth of 0.0 Å for F, 0.1 Å for Zn and 2.0 Å for K", "hse06_gap_eV": 6.38, "r2scan_rvv10_gap_without_spin_orbit_coupling_eV": 4.61, "spin_orbit_coupling_included": true, "bare_ionisation_energy_eV": 8.41, "bare_electron_affinity_eV": 2.03}, "film": {"formula": "Sc3InN", "space_group": "Pm-3m", "lattice_lengths_A": [4.453, 4.453, 4.453], "face": "(100)", "cells_in_the_ending": 1, "outer_planes_before_relaxing": "Sc₂N, ScIn at 2.2 Å", "on_the_relaxed_bare_face": "each element's outermost atom lies at a depth of 0.0 Å for Sc, 0.1 Å for N and 2.3 Å for In", "note": "The lattice lengths are the unstrained crystal's, and the bare levels the strained film's.", "bare_work_function_eV": 3.4}, "fit": "4 cells of Sc₃InN(100) on 5 of KZnF₃(100), with [001] along [012], in 81.4 Å² and 185 atoms; the film is strained by +1.3% and +1.3% in the plane and −0.7% along its normal", "values": {"electron_barrier_eV": 0.69, "hole_barrier_eV": 5.69, "work_of_separation_J_per_m2": 2.14, "shortest_distance_across_A": 2.03, "interface_dipole_eV": 0.67}, "standard_errors": {}, "definitions": {"electron_barrier_eV": "The substrate's conduction edge less the Fermi level.", "hole_barrier_eV": "The Fermi level less the substrate's valence edge.", "work_of_separation_J_per_m2": "The energy to part the interface into two relaxed slabs, with the film still strained.", "shortest_distance_across_A": "The shortest distance between an atom of the substrate and one of the film.", "interface_dipole_eV": "How far joining raises the film's levels against the substrate's, from where a common vacuum level puts them."}, "search": ["the learned potential PET-MAD, with D3's dispersion, relaxed 32 placings of 4 pairs of endings, and has a work of separation of 2.35 J/m² for this one", "KZnF₃ ends, before relaxing and in one cell of its face, in ZnF₂, KF at 2.0 Å", "Sc₃InN ends, before relaxing and in one cell of its face, in Sc₂N, ScIn at 2.2 Å"], "other_endings": ["in the same DFT with Sc₃InN ending in ScIn, Sc₂N at 2.2 Å, which ranks 0.84 J/m² behind: electron barrier 2.17 eV, hole barrier 4.21 eV, dipole −0.60 eV and work of separation 1.30 J/m², with a bare work function of 3.60 eV for Sc₃InN and Sc–F nearest across (its joined cell's furthest atom, of F, moved 1.41 Å; less sure, for a rearranged joined cell and the start of a reaction or of mixing)", "in the same DFT with KZnF₃ ending in KF, ZnF₂ at 2.0 Å and Sc₃InN ending in ScIn, Sc₂N at 2.2 Å, which ranks 1.69 J/m² behind: electron barrier 0.49 eV, hole barrier 5.89 eV, dipole +2.48 eV and work of separation 0.45 J/m², with a bare ionisation energy of 7.01 eV for KZnF₃, a bare work function of 3.60 eV for Sc₃InN and Sc–F nearest across (its joined cell's furthest atom, of F, moved 1.54 Å; less sure, for charge in r²SCAN's own bands, a rearranged joined cell and the start of a reaction or of mixing)"], "bonding": "shortest distance across 2.03 Å (Sc–F, the film's atom first); contacts within 1.17 times their covalent radii and 0.7 Å of both atoms' shortest: Sc–F 17.2 per nm² at 2.03–2.32 Å, Sc–Zn 2.5 per nm² at 2.77–2.78 Å", "structure": {"cell_A": [[4.034, 8.069, 0.0], [-8.069, 4.034, 0.0], [0.0, 0.0, 46.08]], "symbols": "K F Zn F F K F Zn F F K F Zn F F K F Zn F F K F Zn F F K F Zn F F K F Zn F F K F Zn F F K F Zn F F K F Zn F F K F Zn F F K F Zn F F K F Zn F F K F Zn F F K F Zn F F K F Zn F F K F Zn F F K F Zn F F K F Zn F F K F Zn F F K F Zn F F K F Zn F F K F Zn F F K F Zn F F K F Zn F F Sc In Sc Sc N Sc In Sc Sc N Sc In Sc Sc N Sc In Sc Sc N Sc In Sc Sc N Sc In Sc Sc N Sc In Sc Sc N Sc In Sc Sc N Sc In Sc Sc N Sc In Sc Sc N Sc In Sc Sc N Sc In Sc Sc N", "substrate_atoms": 125, "positions_from_the_learned_potential_A": [[-4.04, 4.03, 7.3], [-2.02, 6.05, 7.13], [-2.02, 6.05, 9.12], [-4.04, 6.05, 9.17], [-2.02, 4.03, 9.17], [-4.04, 4.03, 11.19], [-2.02, 6.05, 11.15], [-2.02, 6.05, 13.17], [-4.03, 6.05, 13.17], [-2.02, 4.03, 13.17], [-4.03, 4.03, 15.19], [-2.02, 6.05, 15.19], [-2.02, 6.05, 17.2], [-4.03, 6.05, 17.2], [-2.02, 4.03, 17.2], [-4.03, 4.03, 19.22], [-2.02, 6.05, 19.22], [-2.04, 6.04, 21.22], [-4.06, 6.01, 21.19], [-1.97, 4.02, 21.29], [-4.21, 3.95, 23.12], [-2.42, 5.94, 23.26], [-1.8, 5.18, 24.97], [-3.45, 4.75, 27.07], [0.28, 3.7, 26.96], [-4.04, 8.07, 7.3], [-2.02, 10.08, 7.13], [-2.02, 10.09, 9.12], [-4.04, 10.08, 9.17], [-2.02, 8.07, 9.17], [-4.04, 8.06, 11.19], [-2.02, 10.08, 11.15], [-2.02, 10.09, 13.17], [-4.03, 10.09, 13.17], [-2.02, 8.07, 13.17], [-4.03, 8.07, 15.19], [-2.02, 10.09, 15.19], [-2.02, 10.09, 17.2], [-4.03, 10.09, 17.2], [-2.02, 8.07, 17.2], [-4.03, 8.07, 19.22], [-2.02, 10.09, 19.22], [-2.04, 10.06, 21.21], [-4.01, 10.09, 21.27], [-2.02, 8.05, 21.29], [-4.04, 8.06, 23.29], [-2.02, 9.77, 23.47], [-2.04, 10.05, 25.47], [2.88, 6.83, 26.95], [-2.46, 6.8, 25.95], [4.03, 8.07, 7.3], [-6.06, 6.05, 7.13], [-6.06, 6.05, 9.12], [-0.0, 2.01, 9.17], [-6.06, 4.03, 9.17], [-4.04, 12.1, 11.19], [-6.05, 6.05, 11.15], [-6.05, 6.05, 13.17], [0.0, 2.02, 13.17], [-6.05, 4.03, 13.17], [0.0, 0.0, 15.19], [-6.05, 6.05, 15.19], [-6.05, 6.05, 17.2], [0.0, 2.02, 17.2], [-6.05, 4.03, 17.2], [0.0, 0.0, 19.22], [-6.05, 6.05, 19.22], [-6.03, 6.05, 21.2], [0.03, 2.02, 21.28], [-6.1, 4.01, 21.34], [0.0, 0.13, 23.16], [-6.0, 6.17, 23.36], [-5.89, 5.85, 25.42], [-0.47, 1.4, 25.72], [-6.22, 3.9, 24.85], [-0.0, 4.03, 7.3], [2.01, 6.05, 7.13], [2.01, 6.05, 9.12], [-0.0, 6.05, 9.17], [2.01, 4.03, 9.17], [-0.0, 4.03, 11.19], [2.02, 6.05, 11.15], [2.02, 6.05, 13.17], [0.0, 6.05, 13.17], [2.02, 4.03, 13.17], [0.0, 4.03, 15.19], [2.02, 6.05, 15.19], [2.02, 6.05, 17.2], [0.0, 6.05, 17.2], [2.02, 4.03, 17.2], [0.0, 4.03, 19.22], [2.02, 6.05, 19.22], [2.04, 6.09, 21.19], [0.02, 6.06, 21.36], [-5.98, 8.11, 21.28], [0.21, 3.98, 23.0], [2.31, 6.26, 23.28], [1.66, 6.5, 25.07], [-0.11, 6.06, 24.48], [2.21, 4.77, 25.64], [-0.0, 8.07, 7.3], [-2.02, 2.02, 7.13], [-2.02, 2.02, 9.12], [-0.0, 10.08, 9.17], [2.01, 8.07, 9.17], [-0.0, 8.06, 11.19], [-2.02, 2.02, 11.15], [-2.02, 2.02, 13.17], [-4.03, 2.02, 13.17], [2.02, 8.07, 13.17], [0.0, 8.07, 15.19], [-2.02, 2.02, 15.19], [-2.02, 2.02, 17.2], [-4.03, 2.02, 17.2], [2.02, 8.07, 17.2], [0.0, 8.07, 19.22], [-2.02, 2.02, 19.22], [-2.02, 2.04, 21.21], [-4.06, 2.05, 21.29], [2.0, 8.11, 21.25], [-0.02, 8.2, 23.09], [-2.02, 2.01, 23.36], [-1.87, 2.81, 25.2], [-3.95, 2.59, 25.58], [1.14, 8.22, 25.71], [-6.09, 4.28, 38.95], [2.99, 7.31, 38.86], [-0.03, 1.25, 36.8], [-3.06, 10.33, 36.8], [-6.09, 4.28, 36.8], [-6.08, 4.28, 34.6], [2.99, 7.31, 34.56], [-0.03, 1.26, 32.4], [-3.06, 10.33, 32.4], [-6.09, 4.28, 32.4], [-6.1, 4.29, 30.17], [2.95, 7.32, 30.26], [0.33, 1.61, 27.62], [-3.35, 10.42, 27.99], [-6.18, 4.18, 28.06], [-4.07, 8.31, 38.95], [0.97, 3.27, 38.86], [1.99, 5.29, 36.8], [-5.08, 6.29, 36.8], [-4.07, 8.31, 36.8], [-4.07, 8.32, 34.6], [0.98, 3.27, 34.56], [1.98, 5.29, 32.4], [-5.08, 6.3, 32.4], [-4.07, 8.32, 32.4], [-4.07, 8.31, 30.18], [0.99, 3.26, 30.19], [1.86, 4.92, 27.69], [-4.71, 6.17, 27.95], [-4.08, 8.27, 28.07], [-2.05, 2.26, 38.95], [-1.05, 9.32, 38.86], [-4.07, 3.27, 36.8], [0.97, 8.31, 36.8], [-2.05, 2.26, 36.8], [-2.05, 2.26, 34.6], [-1.04, 9.32, 34.56], [-4.07, 3.27, 32.4], [0.97, 8.32, 32.4], [-2.05, 2.26, 32.4], [-2.04, 2.26, 30.1], [-1.04, 9.33, 30.16], [-4.34, 2.91, 27.62], [1.25, 8.19, 27.81], [-2.16, 2.28, 27.98], [-0.04, 6.3, 38.95], [-3.06, 5.29, 38.86], [-2.05, 7.31, 36.8], [-1.04, 4.28, 36.8], [-0.04, 6.29, 36.8], [-0.03, 6.3, 34.6], [-3.06, 5.29, 34.56], [-2.05, 7.31, 32.4], [-1.04, 4.28, 32.4], [-0.03, 6.3, 32.4], [-0.05, 6.3, 30.08], [-3.04, 5.29, 30.29], [-1.9, 7.73, 27.65], [-1.47, 4.35, 27.8], [-0.02, 6.39, 27.97]], "relaxed_positions_A": [[-4.04, 4.03, 7.3], [-2.02, 6.05, 7.13], [-2.02, 6.05, 9.12], [-4.04, 6.05, 9.17], [-2.02, 4.03, 9.17], [-4.04, 4.03, 11.19], [-2.02, 6.05, 11.15], [-2.02, 6.05, 13.17], [-4.03, 6.05, 13.17], [-2.02, 4.03, 13.17], [-4.03, 4.03, 15.19], [-2.02, 6.05, 15.19], [-2.02, 6.05, 17.2], [-4.03, 6.05, 17.2], [-2.02, 4.03, 17.2], [-4.03, 4.03, 19.22], [-2.02, 6.05, 19.22], [-2.03, 6.04, 21.26], [-4.05, 6.01, 21.12], [-1.96, 4.03, 21.22], [-4.16, 3.94, 23.12], [-2.4, 5.93, 23.24], [-1.77, 5.15, 25.0], [-3.39, 4.8, 27.08], [0.31, 3.61, 27.01], [-4.04, 8.07, 7.3], [-2.02, 10.08, 7.13], [-2.02, 10.09, 9.12], [-4.04, 10.08, 9.17], [-2.02, 8.07, 9.17], [-4.04, 8.06, 11.19], [-2.02, 10.08, 11.15], [-2.02, 10.09, 13.17], [-4.03, 10.09, 13.17], [-2.02, 8.07, 13.17], [-4.03, 8.07, 15.19], [-2.02, 10.09, 15.19], [-2.02, 10.09, 17.2], [-4.03, 10.09, 17.2], [-2.02, 8.07, 17.2], [-4.03, 8.07, 19.22], [-2.02, 10.09, 19.22], [-2.05, 10.05, 21.26], [-4.03, 10.11, 21.18], [-2.0, 8.04, 21.22], [-4.04, 8.03, 23.49], [-2.03, 9.84, 23.3], [-2.11, 10.13, 25.45], [2.83, 6.82, 26.91], [-2.33, 6.86, 25.85], [4.03, 8.07, 7.3], [-6.06, 6.05, 7.13], [-6.06, 6.05, 9.12], [-0.0, 2.01, 9.17], [-6.06, 4.03, 9.17], [-4.04, 12.1, 11.19], [-6.05, 6.05, 11.15], [-6.05, 6.05, 13.17], [0.0, 2.02, 13.17], [-6.05, 4.03, 13.17], [0.0, 0.0, 15.19], [-6.05, 6.05, 15.19], [-6.05, 6.05, 17.2], [0.0, 2.02, 17.2], [-6.05, 4.03, 17.2], [0.0, 0.0, 19.22], [-6.05, 6.05, 19.22], [-6.02, 6.06, 21.23], [0.02, 2.03, 21.2], [-6.08, 4.02, 21.27], [0.0, 0.17, 23.15], [-6.01, 6.18, 23.24], [-5.88, 5.81, 25.43], [-0.41, 1.38, 25.69], [-6.17, 3.96, 24.72], [-0.0, 4.03, 7.3], [2.01, 6.05, 7.13], [2.01, 6.05, 9.12], [-0.0, 6.05, 9.17], [2.01, 4.03, 9.17], [-0.0, 4.03, 11.19], [2.02, 6.05, 11.15], [2.02, 6.05, 13.17], [0.0, 6.05, 13.17], [2.02, 4.03, 13.17], [0.0, 4.03, 15.19], [2.02, 6.05, 15.19], [2.02, 6.05, 17.2], [0.0, 6.05, 17.2], [2.02, 4.03, 17.2], [0.0, 4.03, 19.22], [2.02, 6.05, 19.22], [2.04, 6.09, 21.23], [0.02, 6.06, 21.34], [-6.01, 8.11, 21.24], [0.19, 3.94, 23.04], [2.35, 6.27, 23.28], [1.68, 6.5, 25.09], [-0.08, 6.06, 24.45], [2.12, 4.75, 25.64], [-0.0, 8.07, 7.3], [-2.02, 2.02, 7.13], [-2.02, 2.02, 9.12], [-0.0, 10.08, 9.17], [2.01, 8.07, 9.17], [-0.0, 8.06, 11.19], [-2.02, 2.02, 11.15], [-2.02, 2.02, 13.17], [-4.03, 2.02, 13.17], [2.02, 8.07, 13.17], [0.0, 8.07, 15.19], [-2.02, 2.02, 15.19], [-2.02, 2.02, 17.2], [-4.03, 2.02, 17.2], [2.02, 8.07, 17.2], [0.0, 8.07, 19.22], [-2.02, 2.02, 19.22], [-2.02, 2.04, 21.25], [-4.05, 2.04, 21.22], [1.99, 8.1, 21.21], [-0.04, 8.24, 23.15], [-2.02, 2.02, 23.31], [-1.91, 2.76, 25.41], [-3.99, 2.62, 25.59], [1.14, 8.25, 25.66], [-6.09, 4.27, 38.92], [2.99, 7.3, 38.83], [-0.03, 1.25, 36.78], [-3.06, 10.32, 36.78], [-6.09, 4.27, 36.77], [-6.09, 4.28, 34.57], [2.99, 7.3, 34.54], [-0.03, 1.25, 32.37], [-3.06, 10.33, 32.37], [-6.09, 4.28, 32.37], [-6.1, 4.27, 30.14], [2.96, 7.32, 30.21], [0.23, 1.54, 27.68], [-3.37, 10.37, 27.91], [-6.19, 4.14, 28.03], [-4.07, 8.31, 38.92], [0.97, 3.27, 38.83], [1.98, 5.28, 36.78], [-5.08, 6.29, 36.78], [-4.07, 8.31, 36.77], [-4.07, 8.31, 34.57], [0.97, 3.27, 34.54], [1.98, 5.28, 32.37], [-5.08, 6.29, 32.37], [-4.07, 8.31, 32.37], [-4.07, 8.3, 30.16], [0.99, 3.24, 30.19], [1.82, 4.95, 27.71], [-4.73, 6.19, 27.92], [-4.13, 8.26, 28.06], [-2.05, 2.26, 38.92], [-1.05, 9.32, 38.83], [-4.07, 3.27, 36.78], [0.97, 8.31, 36.78], [-2.05, 2.25, 36.77], [-2.05, 2.26, 34.57], [-1.04, 9.32, 34.54], [-4.07, 3.27, 32.37], [0.97, 8.31, 32.37], [-2.05, 2.26, 32.37], [-2.05, 2.26, 30.1], [-1.04, 9.31, 30.15], [-4.31, 2.98, 27.67], [1.2, 8.22, 27.78], [-2.13, 2.29, 27.93], [-0.04, 6.29, 38.92], [-3.06, 5.28, 38.83], [-2.05, 7.3, 36.78], [-1.04, 4.27, 36.78], [-0.04, 6.29, 36.77], [-0.03, 6.29, 34.57], [-3.06, 5.28, 34.54], [-2.05, 7.3, 32.37], [-1.04, 4.28, 32.37], [-0.03, 6.29, 32.37], [-0.04, 6.28, 30.11], [-3.05, 5.3, 30.27], [-1.9, 7.6, 27.68], [-1.4, 4.38, 27.86], [-0.05, 6.3, 27.97]], "largest_force_eV_per_A": 0.066}, "notes_on_the_results": {"warnings": ["The joined cell has rearranged, moving an atom of F in KZnF₃ by 2.9 Å, and another search could end elsewhere.", "The crystals have begun to react or mix, and the values include that. These atoms have lost at least half of their shortest bonds to their own crystal, and are bonded to the other: 7 F of KZnF₃ (from Zn to Sc) and 1 Zn of KZnF₃ (from F to Sc)."]}, "run_times": ["structure search with the learned potential PET-MAD and D3 (185 atoms): 623 s on 16 vCPUs (AMD EPYC).", "r²SCAN+rVV10 potentials and edges of a bulk crystal in our DFT code (5 atoms): 6 s on 16 vCPUs (AMD EPYC).", "HSE06 band edges of a bulk crystal in our DFT code (5 atoms): 7 s on 16 vCPUs (AMD EPYC).", "r²SCAN+rVV10 relaxation of a slab in our DFT code, 8 runs (60 to 185 atoms): 37 to 1,916 s each on 16 vCPUs (AMD EPYC, Intel Xeon).", "r²SCAN+rVV10 single point of a slab in our DFT code, 3 runs (185 atoms): 188 to 247 s each on 60 vCPUs (AMD EPYC, Intel Xeon).", "r²SCAN+rVV10 single point of a slab in our DFT code, 4 runs (60 to 125 atoms): 39 to 82 s each on 16 vCPUs (AMD EPYC, Intel Xeon)."]}